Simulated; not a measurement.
{"formula": "Y10Mg3Ni", "space_group": "P6_3/mmc", "property": "plasma frequency and Fermi velocity", "method": {"name": "r²SCAN", "program": "The DFT code and BoltzTraP2 26.3.1", "known_error": "In our tests on 28 metals, its plasma frequencies missed the measured ones by 13% in the median and were mostly too high, most of all in the magnets Fe and FeSn, at 1.7 and 2.6 times the measured."}, "notes": ["BoltzTraP2 interpolated the bands from 1050 irreducible k-points. The sums over the Fermi surface are at 300 K, without spin–orbit coupling. The plasma frequency is Drude's, unscreened. All electrons are taken to have one mean free path λ, which isn't calculated. Correlations that make electrons heavier are left out."], "values": {"plasma_frequency_eV": 1.42, "rms_fermi_velocity_1e5_m_per_s": 1.44, "resistivity_times_mean_free_path_1e-16_ohm_m2": 39.5, "lowest_plasma_frequency_eV": 1.4, "highest_plasma_frequency_eV": 1.43, "resistivity_times_mean_free_path_along_best_axis_1e-16_ohm_m2": 38.5, "resistivity_times_mean_free_path_along_worst_axis_1e-16_ohm_m2": 41.7}, "structure": {"cell": {"a": 9.799, "c": 9.902}, "sites": [["Y", "2a", 0, 0, 0], ["Y", "6h", 0.5443, 0.0886, 0.25], ["Y", "12k", 0.2124, 0.4248, 0.0634], ["Mg", "6h", 0.8878, 0.7756, 0.25], ["Ni", "2c", "1/3", "2/3", 0.25]], "relaxed_in": "r²SCAN", "starting_structure": "a guess, made by putting other elements into another crystal's structure, and relaxing or resizing it with learned potentials"}, "ground_state": {"method": "r²SCAN", "program": "dft", "energy_above_hull_meV_per_atom": 19, "magnetic_order": "none"}, "notes_on_the_results": {"notes": ["The plasma frequency is 1.43 eV in the ab plane and 1.40 along c, with a root mean square of 1.42. On their own k-mesh, these sums have 1.10 states per eV and atom at the Fermi level.", "The resistivity times λ is 38.5 × 10⁻¹⁶ Ω m² in the ab plane and 41.7 along c, with a harmonic mean of 39.5."]}, "run_times": {"this_property": ["r²SCAN single point with band energies, 12 runs (28 atoms, 4×4×4 k-mesh): from 15 s (bands at 32 k-points) to 5.1 min (bands at 525 k-points) on 16 vCPUs, summing to 23 min.", "BoltzTraP2, band interpolation and Boltzmann transport, 6 runs (28 atoms): from 4 s (18 bands, 32 irreducible k-points) to 25 s (19 bands, 1,050 irreducible k-points) on 4 vCPUs (AMD EPYC), summing to 52 s.", "Together these used 6.3 vCPU-hours."]}}